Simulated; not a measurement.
{"formula": "YZrPt", "space_group": "Pnma", "property": "orbital make-up of the electronic states", "method": {"name": "r²SCAN, with Löwdin's projections of the states", "program": "our DFT code", "known_error": "In our tests on 61 crystals, our DFT code and VASP agreed within 0.05 eV on a centre and 1 point on a share nine times in ten, but another choice of orbitals often changes a share by 10 to 60% of itself, and typically moves a centre by 0.1 eV, or by 0.3 for an early metal's d and 0.7 for a metal's p."}, "notes": ["Our DFT code projects the states on free atoms' orbitals, made orthogonal by Löwdin's method, and our own script averages over energy, so counts and shares are approximate.", "A shell's centre is the mean energy of the middle 80% of its filled states, over all its element's atoms, and its marks are the means around their 10% and 90% points. Its count includes its share of the bonds, so a formally empty shell has one too.", "Energies are from the Fermi level, and states are counted down to −12 eV, or −17 for Y 4d and Zr 4d. A shell may have gaps between its marks, so its centre is a mean and needn't be a level. Weight in a distant band can pull a mark far out, and the centre too.", "Densities of states are of both spins, and are converged to about 5%, except beside narrow peaks and in dips. Those at the Fermi level are averaged over about 0.1 eV, so beside a steep edge they take in its tail.", "The rest of the states lies in shells that aren't named, such as most elements' outer s, or in no orbital, as between the atoms. Most metals' empty p shells aren't projected on, so their neighbours' counts and shares take in part of that weight.", "The d shell of Y is wide enough to take in part of the neighbours' states, so its weight in the filled states and at the Fermi level can be too high.", "These states are calculated without spin–orbit coupling, which would split Pt 5d."], "caution": "The crystal's structure or ground state is in some doubt; see the notes after the results.", "structure": {"cell": {"a": 7.165, "b": 4.693, "c": 8.17}, "sites": [["Y", "4c", 0.0163, 0.25, 0.1773], ["Zr", "4c", 0.1467, 0.25, 0.5817], ["Pt", "4c", 0.2745, 0.25, 0.908]], "relaxed_in": "r²SCAN", "starting_structure": "a guess, made by putting other elements into another crystal's structure, and relaxing or resizing it with learned potentials"}, "values": {"filled_shells": {"Y 4d": {"electrons_per_atom": 2.0, "centre_eV": -2.01, "lower_mark_eV": -4.6, "upper_mark_eV": -0.2}, "Zr 4d": {"electrons_per_atom": 3.1, "centre_eV": -2.1, "lower_mark_eV": -4.5, "upper_mark_eV": -0.3}, "Pt 5d": {"electrons_per_atom": 8.8, "centre_eV": -3.97, "lower_mark_eV": -4.5, "upper_mark_eV": -3.4}}, "states_at_the_fermi_level_per_eV_per_atom": 0.78, "mean_states_per_eV_per_atom_in_ranges_from_the_fermi_level": {"−1.5 to 0 eV": 0.76, "−0.3 to 0 eV": 0.85, "0 to 0.3 eV": 0.67, "0 to 1.5 eV": 1.01}, "shares_at_the_fermi_level_percent": {"Zr 4d": 38, "Y 4d": 35, "Pt 5d": 7, "the rest": 20}, "states_at_the_fermi_level_per_eV_per_atom_of_its_element": {"Y 4d": 0.83, "Zr 4d": 0.89, "Pt 5d": 0.16}}, "ground_state": {"method": "r²SCAN", "program": "our DFT code", "energy_above_hull_meV_per_atom": 0, "magnetic_order": "none"}, "notes_on_the_results": {"notes": ["Within 1.5 eV of the Fermi level the density of states, per eV and atom and averaged over about 0.1 eV, is highest (1.68) at +1.30 eV. Within 1.5 eV of the Fermi level it is lowest (0.22) at +0.55 eV.", "The remaining notes are on the crystal's structure and ground state.", "Learned potentials relaxed some other structures of this formula and put them higher, and DFT didn't calculate them, so one may still be lower."]}, "run_times": {"this_property": ["Our DFT code, r²SCAN single point with density of states (12 atoms, 200 k-points, 1,008-point k-mesh for the density of states): 32 s on 16 vCPUs (AMD EPYC)."]}}